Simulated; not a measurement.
{"formula": "Li3Tl3PtO8", "space_group": "R-3m", "property": "effective masses", "method": {"name": "r²SCAN without spin–orbit coupling or phonons, as the bare bands' conductivity masses, averaged over each edge's carriers at 300 K", "program": "The DFT code and BoltzTraP2 26.3.1"}, "notes": ["A carrier's mass is the harmonic mean over directions.", "The distance to the next band is the least at one k-point, among the states within 0.1 eV of the edge.", "Spin–orbit coupling on its heavy atoms can change the masses markedly.", "Spin–orbit coupling splits a degenerate valence top, and can make the holes' density-of-states mass lighter.", "The remaining notes are on the crystal's structure and ground state.", "In our tests on compounds of Rh, Ir, Pd, Pt or Au with oxygen or a halogen, the gap in r²SCAN was typically 30 to 50% narrower than HSE06's, which may itself be too wide.", "With spin–orbit coupling a gap in r²SCAN is usually too narrow, so it needn't be nearer the real one than the gap without."], "caution": "Some of these results are doubtful; see the notes after them.", "structure": {"cell": {"a": 6.588, "c": 14.749}, "sites": [["Li", "9d", 0.5, 0, 0.5], ["Tl", "9e", 0.5, 0, 0], ["Pt", "3a", 0, 0, 0], ["O", "6c", 0, 0, 0.2491], ["O", "18h", 0.146, 0.854, 0.0762]], "relaxed_in": "r²SCAN", "starting_structure": "a guess, made by putting other elements into a known structure and scaling its cell"}, "values": {"electron_mass_mₑ": 0.57, "electron_masses_by_direction_mₑ": {"in the ab plane": 0.63, "along c": 0.49}, "electron_density_of_states_mass_mₑ": 0.57, "effective_density_of_conduction_states_at_300_K_per_cm3": 1.1e+19, "conduction_bottom_at": "Γ", "distance_to_the_next_conduction_band_eV": 1.86, "hole_mass_mₑ": 3.8, "hole_masses_by_direction_mₑ": {"in the ab plane": 3.9, "along c": 3.6}, "hole_density_of_states_mass_mₑ": 5.4, "effective_density_of_valence_states_at_300_K_per_cm3": 3.1e+20, "valence_top_at": "Γ", "distance_to_the_next_valence_band_eV": 0.0}, "ground_state": {"method": "r²SCAN", "program": "dft", "energy_above_hull_meV_per_atom": 32, "magnetic_order": "none"}, "notes_on_the_results": {"notes": ["Two bands meet at the valence top, to within 5 meV."], "on_the_method": {"known_error": "We have no test on bands as narrow as its holes', whose masses depend strongly on the functional, and whose real carriers often hop as small polarons."}}, "run_times": {"this_property": ["r²SCAN single point with band energies, 3 runs (15 atoms, 4×4×4 k-mesh): from 10 s (bands at 10 k-points) to 14 s (bands at 44 k-points) on 4 vCPUs (Intel Xeon), summing to 35 s.", "r²SCAN single point with band energies, 3 runs (15 atoms, 4×4×4 k-mesh): from 15 s (bands at 246 k-points) to 16 s (bands at 320 k-points) on 16 vCPUs (Intel Xeon), summing to 47 s.", "BoltzTraP2, band interpolation and Boltzmann transport (15 atoms, 4 bands, 335 irreducible k-points): 16 s on 4 vCPUs (AMD EPYC).", "Together these used 16 vCPU-minutes."]}}